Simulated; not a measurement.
{"formula": "ZrPt", "space_group": "Cmcm", "property": "plasma frequency and Fermi velocity", "method": {"name": "r²SCAN", "program": "The DFT code and BoltzTraP2 26.3.1", "known_error": "In our tests on 28 metals, its plasma frequencies missed the measured ones by 13% in the median and were mostly too high, most of all in the magnets Fe and FeSn, at 1.7 and 2.6 times the measured."}, "notes": ["BoltzTraP2 interpolated the bands from 1952 irreducible k-points. The sums over the Fermi surface are at 300 K, without spin–orbit coupling. The plasma frequency is Drude's, unscreened. All electrons are taken to have one mean free path λ, which isn't calculated. Correlations that make electrons heavier are left out."], "structure": {"cell": {"a": 3.442, "b": 10.397, "c": 4.279}, "sites": [["Zr", "4c", 0, 0.1411, 0.25], ["Pt", "4c", 0, 0.4077, 0.25]], "relaxed_in": "r²SCAN", "starting_structure": "a guess, made by putting other elements into a known structure and scaling its cell"}, "values": {"plasma_frequency_eV": 3.9, "rms_fermi_velocity_1e5_m_per_s": 5.39, "resistivity_times_mean_free_path_1e-16_ohm_m2": 18.2, "lowest_plasma_frequency_eV": 3.35, "highest_plasma_frequency_eV": 4.66, "resistivity_times_mean_free_path_along_best_axis_1e-16_ohm_m2": 12.9, "resistivity_times_mean_free_path_along_worst_axis_1e-16_ohm_m2": 23.2}, "ground_state": {"method": "r²SCAN", "program": "dft", "energy_above_hull_meV_per_atom": 0, "magnetic_order": "none"}, "notes_on_the_results": {"notes": ["The plasma frequency is 4.66 eV along a, 3.55 along c and 3.35 along b, with a root mean square of 3.90. On their own k-mesh, these sums have 0.38 states per eV and atom at the Fermi level.", "The resistivity times λ is 12.9 × 10⁻¹⁶ Ω m² along a, 22.5 along c and 23.2 along b, with a harmonic mean of 18.2.", "The remaining notes are on the crystal's structure and ground state.", "The crystal's relaxation began in space group P2_1/m with 4 atoms in the primitive cell, and ended within 0.03 Å of the higher symmetry of space group Cmcm."]}, "run_times": {"this_property": ["r²SCAN single point with band energies, 3 runs (4 atoms, 576 k-points): from 22 s (bands at 273 k-points) to 35 s (bands at 320 k-points) on 4 vCPUs (Intel Xeon), summing to 88 s.", "r²SCAN single point with band energies, 2 runs (4 atoms, 576 k-points): 14 s (bands at 730 k-points) and 17 s (bands at 1,952 k-points) on 16 vCPUs (Intel Xeon).", "BoltzTraP2, band interpolation and Boltzmann transport, 3 runs (4 atoms, 4 bands): from 6 s (273 irreducible k-points) to 19 s (1,952 irreducible k-points) on 4 vCPUs (AMD EPYC), summing to 31 s.", "Together these used 16 vCPU-minutes."]}}